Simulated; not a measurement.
{"series": "Single impacts of Xe at 6.8 eV on bare Pt(111), aimed at point 14 of an evenly scattered sequence", "what_changes": "the angle from the normal", "about": "These values are gathered from the members' own records, and the series may have further members that aren't given here. A pair of members is compared in the methods that have both. The methods disagree on it if two put it in opposite orders, each by more than any stated margin, and it's otherwise too close to tell if one is within that margin. Signs are counted likewise. A percentage is null where the mean size is within the margin. Agreement between methods doesn't show that they're right.", "quantities": [{"quantity": "the share of its energy that the projectile takes away, in %", "methods_and_checks": ["Each value is from one trajectory of a neutral atom into a slab at rest, by Born–Oppenheimer dynamics in VASP in the functional that is named. In r²SCAN this method passed our check against measured scattering and trapping of noble gases on Pt and W, which doesn't test damage or sputtering. The periodic cells are small, which can change what leaves and the damage. Such cells were tested against much larger ones with Ar, on a learned potential. Where either cell lost an atom off its top, both lost as many in about 70%. The counts of broken bonds differed by 28% of their mean. Bonds are judged by distance."], "members": [{"member": "30°", "note": "In r²SCAN: The Xe is reflected, and keeps 2.86 eV (42.1% of its energy). Nothing else leaves within 383 fs. No bond is left broken or new.", "r²SCAN": 42.1}, {"member": "45°", "note": "In r²SCAN: The Xe is reflected, and keeps 4.15 eV (61.0% of its energy). Nothing else leaves within 422 fs. No bond is left broken or new.", "r²SCAN": 61.0}]}, {"quantity": "the projectile's greatest depth beneath the host's highest atom, in Å", "methods_and_checks": ["Each value is from one trajectory of a neutral atom into a slab at rest, by Born–Oppenheimer dynamics in VASP in the functional that is named. In r²SCAN this method passed our check against measured scattering and trapping of noble gases on Pt and W, which doesn't test damage or sputtering."], "members": [{"member": "30°", "r²SCAN": -1.62}, {"member": "45°", "r²SCAN": -1.78}]}, {"quantity": "the greatest kinetic energy of any of the slab's atoms, in eV", "methods_and_checks": ["Each value is from one trajectory of a neutral atom into a slab at rest, by Born–Oppenheimer dynamics in VASP in the functional that is named. In r²SCAN this method passed our check against measured scattering and trapping of noble gases on Pt and W, which doesn't test damage or sputtering."], "members": [{"member": "30°", "r²SCAN": 1.32}, {"member": "45°", "r²SCAN": 0.78}]}, {"quantity": "the potential energy at the step with the greatest force on the projectile, in eV", "methods_and_checks": ["Single points in VASP on structures from one r²SCAN trajectory for each member, counted from the slab at rest and the projectile far away. All the methods share those structures, and what an impact leaves is partly chance, so their agreement doesn't make a jump between members a trend. No such energy has been checked against a measurement."], "members": [{"member": "30°", "r²SCAN": 3.64, "r²SCAN+rVV10": 3.28, "PBEsol": 2.91, "RPBE": 4.59}, {"member": "45°", "r²SCAN": 2.62, "r²SCAN+rVV10": 2.28, "PBEsol": 1.99, "RPBE": 3.49}], "agreement": {"margin": 0.2, "all methods": {"on_each_member's_sign": {"agree": 2, "disagree": 0}, "on_each_pair's_order": {"agree": 1, "disagree": 0}}, "r²SCAN+rVV10 against r²SCAN": {"on_each_member's_sign": {"agree": 2, "disagree": 0}, "on_each_pair's_order": {"agree": 1, "disagree": 0}, "mean_difference": -0.35, "mean_absolute_difference_as_percent_of_the_mean_size": 11.2, "mean_absolute_difference_in_changes_between_members_as_percent_of_their_mean_size": 2.0}, "PBEsol against r²SCAN": {"on_each_member's_sign": {"agree": 2, "disagree": 0}, "on_each_pair's_order": {"agree": 1, "disagree": 0}, "mean_difference": -0.68, "mean_absolute_difference_as_percent_of_the_mean_size": 21.7, "mean_absolute_difference_in_changes_between_members_as_percent_of_their_mean_size": 9.8}, "RPBE against r²SCAN": {"on_each_member's_sign": {"agree": 2, "disagree": 0}, "on_each_pair's_order": {"agree": 1, "disagree": 0}, "mean_difference": 0.91, "mean_absolute_difference_as_percent_of_the_mean_size": 29.1, "mean_absolute_difference_in_changes_between_members_as_percent_of_their_mean_size": 7.8}}}]}